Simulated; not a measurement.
{"formula": "Ca2EuBi2", "space_group": "P-3m1", "property": "magnetic ground state among collinear orders", "method": {"name": "r²SCAN+rVV10", "program": "dft", "known_error": "On compounds whose moments are Eu's in our tests, it told rightly whether a magnet has a net moment or is an antiferromagnet in 40 of 65, gave a net moment to 25 of the 51 antiferromagnets, and gave moments to all 6 that have no magnetic order. Its competing phases and elements may have used any of our builds. Put on one zero, their energies agreed within 0.13 meV per atom in nine of ten, but about one magnetic run in fifty ended in another state."}, "notes": ["The moments are spins alone, and a site's is that within a sphere whose radius is about 0.4 of its atom's shortest bond.", "The values with spin–orbit coupling rest on a further run, with no atom moved and the spins started along c. All the others leave it out.", "r²SCAN can make the volume of a compound of divalent Eu 5% too small.", "r²SCAN puts europium's filled 4f states too high, so the real gap may be much wider than r²SCAN's.", "The ground state's two gaps alone don't show whether spin–orbit coupling has inverted the bands.", "With spin–orbit coupling a gap in r²SCAN+rVV10 is usually too narrow, unless the bands are inverted, so it needn't be nearer the real one than the gap without."], "caution": "Some of these results are doubtful; see the notes after them.", "structure": {"cell": {"a": 5.181, "c": 7.857}, "sites": [["Ca", "2d", "1/3", "2/3", 0.3506], ["Eu", "1a", 0, 0, 0], ["Bi", "2d", "1/3", "2/3", 0.7716]], "relaxed_in": "r²SCAN+rVV10", "starting_structure": "a guess, made by putting other elements into another crystal's structure, and relaxing or resizing it with learned potentials"}, "values": {"magnetic_order": "antiferromagnetic", "kind_of_order_is_decided_in_this_method": false, "net_moment_μB_per_formula_unit": 0.0, "site_moments_μB": {"Eu": [6.96, -6.96]}, "with_spin_orbit": {"sizes_of_spin_moments_μB": {"Eu": 6.93}}, "without_it_on_the_same_k_points": {"sizes_of_spin_moments_μB": {"Eu": 6.96}}, "list_of_orders": [{"order": "the ground state's order (spins opposed in none of the Eu–Eu pairs at 5.18 Å and all at 7.86 Å)", "energy_meV_per_magnetic_atom": -0.5}, {"order": "parallel spins", "energy_meV_per_magnetic_atom": 0}, {"order": "spins opposed in 2/3 of the Eu–Eu pairs at 5.18 Å and none at 7.86 Å", "energy_meV_per_magnetic_atom": 1.6}, {"order": "spins opposed in 2/3 of the Eu–Eu pairs at 5.18 Å and all at 7.86 Å", "energy_meV_per_magnetic_atom": 1.9}]}, "ground_state": {"method": "r²SCAN+rVV10", "program": "dft", "energy_above_hull_meV_per_atom": 32}, "notes_on_the_results": {"notes": ["By their coarse meshes of k-points, the list's energies can be several meV off.", "The magnetic order is undecided, since the lowest states are too close to rank with confidence. One of them has a net moment of 7.0 μB per formula unit, and the values are for another. Spins are parallel out to 5.18 Å, and opposed in all of the Eu–Eu pairs at 7.86 Å and in none at 8.97 Å. The spins form alternating (001) layers, 7.9 Å apart.", "This is the lowest state found from four collinear starts. The list's distances and energies, per Eu, are from rougher runs with fewer k-points, on the structure relaxed from parallel spins. With the full k-points, and relaxed only where that promised a gain, this state lies 0.5 meV per Eu below parallel spins. Relaxing this order promised next to no gain, so its structure is the one to which the parallel start relaxed. The gap depends on the order: in r²SCAN+rVV10 and on the same k-points, another state, with a net moment of 7.0 μB per formula unit, has a gap that is 0.15 eV narrower."]}}